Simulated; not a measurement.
{"material": "P4₂/nmc Zn₃P₂(101) on P6₃/mmc YSF(0001)", "family": "junctions of semiconductors and insulators", "design": {"substrate": "YSF", "film": "Zn3P2", "fit": 1}, "method": "One abrupt interface between two stoichiometric slabs in vacuum, at 0 K, with the film strained to the substrate. Indices are on the axes of each space group's standard setting. Each crystal was relaxed beforehand in r²SCAN+rVV10 in VASP. The learned potential PET-MAD ranked its faces and endings, and with D3 chose the arrangement, and but for magnetic metals and some other magnets set the film's thinning and inner displacements and each slab's far face, which DFT holds as they are. r²SCAN+rVV10 in our DFT code (PAW, 480 eV, dipole correction) relaxed up to 6 Å on each side of the interface, and the same atoms of each slab alone, for up to three pairs of endings. The values are those of the pair with the highest work of separation less the cost of its two cuts, which is the potential's less what the bare slabs gain in DFT. Band edges are those of the unstrained bulk crystals in HSE06, plus any spin–orbit shift from r²SCAN in VASP, lined up by the atoms' potentials in each slab's middle, and followed to the interface along any field there.", "check_against_measurements": {"summary": "The valence offsets were compared with published measurements on 103 pairs, whatever face was measured, and the conduction offsets on 40, many of them derived from measured gaps. They were 0.91 and 0.93 eV off (root mean square). Half of the valence offsets were within 0.38 eV, but 19 missed by over 1 eV, and the worst by 3.9 eV. Sorted afterwards, those with a face that is said to be made neutral by a partly filled plane, or with a warning of a field, did no better than predicting no change, and those with a gap of over 6 eV were about 1.2 eV off. The work and the dipole are unchecked. About a fifth of the library was added after this comparison: most of its magnets, ordered alloys and semimetals, every crystal of over 24 atoms, and those with Pr, Nd or a noble gas.", "properties": {"valence offset": {"bar": "missed, with a mean error in a change of 0.92 eV, against a bar of 0.35 and 1.76 for predicting no change", "least_change_taken_as_resolved": "0.95 eV"}, "conduction offset": {"bar": "missed, with a mean error in a change of 0.70 eV, against a bar of 0.35 and 1.42 for predicting no change", "least_change_taken_as_resolved": "0.95 eV"}}}, "warnings": ["Only those faces of Zn₃P₂ that have small cells were tried, so it may have one of lower energy.", "Nothing tests how far the two crystals would react in time, or whether this interface could be grown. Other faces, endings or oxygen contents can give very different values."], "caution": "Some of these results are doubtful; see the notes after them.", "substrate": {"formula": "YSF", "space_group": "P6_3/mmc", "lattice_lengths_A": [4.027, 4.027, 16.708], "face": "(0001)", "cells_in_the_ending": 2, "outer_planes_before_relaxing": "YF₂, S₂ at 2.7 Å", "on_the_relaxed_bare_face": "each element's outermost atom lies at a depth of 0.0 Å for F, 1.0 Å for Y and 2.8 Å for S", "hse06_gap_eV": 3.53, "r2scan_rvv10_gap_without_spin_orbit_coupling_eV": 2.94, "spin_orbit_coupling_included": true, "bare_ionisation_energy_eV": 7.4, "bare_electron_affinity_eV": 3.86}, "film": {"formula": "Zn3P2", "space_group": "P4_2/nmc", "lattice_lengths_A": [7.996, 7.996, 11.306], "face": "(101)", "cells_in_the_ending": 1, "outer_planes_before_relaxing": "Zn₅, P₈ at 1.0 Å, Zn₄ at 1.6 Å, Zn₃ at 1.9 Å", "on_the_relaxed_bare_face": "each element's outermost atom lies at a depth of 0.0 Å for Zn and 0.3 Å for P", "note": "The lattice lengths are the unstrained crystal's, and the bare levels the strained film's.", "hse06_gap_eV": 1.17, "r2scan_rvv10_gap_without_spin_orbit_coupling_eV": 0.67, "spin_orbit_coupling_included": true, "bare_ionisation_energy_eV": 4.53, "bare_electron_affinity_eV": 3.36}, "fit": "1 cell of Zn₃P₂(101) on 8 of YSF(0001), with [010] along [2-1-10], in 112.3 Å² and 304 atoms; the film is strained by +0.7% and +0.7% in the plane and −0.3% along its normal", "values": {"valence_offset_eV": 2.13, "conduction_offset_eV": -0.24, "work_of_separation_J_per_m2": 0.66, "shortest_distance_across_A": 1.97, "interface_dipole_eV": -0.74, "alignment": "straddling (type I), with the lower conduction edge in Zn₃P₂ and the higher valence edge in Zn₃P₂"}, "standard_errors": {"work_of_separation_J_per_m2": 0.01, "valence_offset_eV": 0.04, "conduction_offset_eV": 0.04, "interface_dipole_eV": 0.09, "shortest_distance_across_A": 0.01}, "definitions": {"valence_offset_eV": "The film's valence edge less the substrate's.", "conduction_offset_eV": "The film's conduction edge less the substrate's.", "work_of_separation_J_per_m2": "The energy to part the interface into two relaxed slabs, with the film still strained.", "shortest_distance_across_A": "The shortest distance between an atom of the substrate and one of the film.", "interface_dipole_eV": "How far joining raises the film's levels against the substrate's, from where a common vacuum level puts them.", "standard_errors": "Rough allowances for tied endings, a field in a slab, charge in r²SCAN's bands or a semimetal's gap on the k-mesh. They aren't statistical, and leave out the method's own error."}, "search": ["the learned potential PET-MAD, with D3's dispersion, relaxed 64 placings of 2 pairs of endings, and has a work of separation of 0.75 J/m² for this one", "YSF(0001) is made neutral by a partly filled outer plane, and ends, before relaxing and in 2 cells of its face, in YF₂, S₂ at 2.7 Å", "Zn₃P₂ ends, before relaxing and in one cell of its face, in Zn₅, P₈ at 1.0 Å, Zn₄ at 1.6 Å, Zn₃ at 1.9 Å"], "other_endings": ["in the same DFT with Zn₃P₂ ending in Zn₃, Zn₄ at 0.4 Å, P₈ at 1.0 Å, Zn₅ at 1.9 Å, which ranks 0.00 J/m² behind: valence offset +2.05 eV, conduction offset −0.31 eV, dipole −0.56 eV and work of separation 0.65 J/m², with a bare ionisation energy of 4.79 eV for Zn₃P₂ and Zn–F nearest across (its joined cell's furthest atom, of Y, moved 2.70 Å; less sure, for a rearranged joined cell and a rearranged bare slab)", "another pair of endings ties with the first, in this ranking or in the potential's alone, so its values could have come first"], "bonding": "shortest distance across 1.97 Å (Zn–F, the film's atom first); contacts within 1.17 times their covalent radii and 0.7 Å of both atoms' shortest: Zn–F 2.7 per nm² at 1.97–2.01 Å, P–Y 3.6 per nm² at 2.94–3.04 Å", "structure": {"cell_A": [[-4.027, 6.974, 0.0], [-12.08, -6.974, 0.0], [0.0, 0.0, 64.0]], "symbols": "F Y F S S Y Y S S Y F F Y F F S S Y Y S S Y F F Y F F S S Y Y S S Y F F F Y F S S Y Y S S Y F F Y F F S S Y Y S S Y F F Y F F S S Y Y S S Y F F F Y F S S Y Y S S Y F F Y F F S S Y Y S S Y F F Y F F S S Y Y S S Y F F F Y F S S Y Y S S Y F F Y F F S S Y Y S S Y F F Y F F S S Y Y S S Y F F Zn Zn Zn Zn Zn P P P P P P P P Zn Zn Zn Zn Zn Zn Zn Zn Zn Zn Zn Zn Zn Zn P P P P P P P P Zn Zn Zn Zn Zn Zn Zn Zn Zn Zn P P P P P P P P Zn Zn Zn Zn Zn Zn Zn Zn Zn Zn Zn Zn Zn Zn P P P P P P P P Zn Zn Zn Zn Zn Zn Zn Zn Zn Zn P P P P P P P P Zn Zn Zn Zn Zn Zn Zn Zn Zn Zn Zn Zn Zn Zn P P P P P P P P Zn Zn Zn Zn Zn Zn Zn Zn Zn Zn P P P P P P P P Zn Zn Zn Zn Zn Zn Zn Zn Zn Zn Zn Zn Zn Zn P P P P P P P P Zn Zn Zn Zn Zn", "substrate_atoms": 144, "positions_from_the_learned_potential_A": [[-10.31, -3.34, 6.62], [-10.3, -5.68, 6.93], [-8.26, -4.51, 6.55], [-12.05, -2.34, 9.49], [-10.08, -5.81, 9.44], [-10.12, -3.46, 10.95], [-12.02, -0.04, 10.87], [-10.07, -1.16, 12.35], [-12.08, 2.32, 12.35], [-10.07, -1.16, 15.09], [-10.07, -3.49, 15.09], [-12.08, -2.32, 15.09], [-12.08, 2.32, 15.09], [-12.08, -0.0, 15.09], [-10.07, -5.81, 15.09], [-10.07, -1.16, 17.82], [-12.08, 2.32, 17.82], [-10.07, -3.49, 19.27], [-12.08, -0.0, 19.27], [-12.08, -2.32, 20.71], [-10.07, -5.81, 20.71], [-12.08, -2.32, 23.44], [-10.07, -3.49, 23.44], [-10.07, -1.16, 23.44], [-10.07, -5.81, 23.44], [-12.08, -0.0, 23.44], [-12.08, 2.32, 23.44], [-12.15, -2.27, 26.25], [-14.03, 1.16, 26.19], [-10.07, -3.44, 27.55], [-12.05, 0.02, 27.76], [-9.93, -1.17, 29.1], [-8.15, -4.55, 29.13], [-10.17, -5.59, 30.98], [-12.41, 0.36, 31.52], [-15.76, -0.08, 31.52], [-8.3, 0.14, 6.62], [-8.29, -2.2, 6.93], [-6.25, -1.02, 6.55], [-10.04, 1.14, 9.49], [-8.06, -2.32, 9.44], [-8.11, 0.03, 10.95], [-10.01, 3.45, 10.87], [-8.05, 2.32, 12.35], [-6.04, -1.16, 12.35], [-8.05, 2.32, 15.09], [-8.05, -0.0, 15.09], [-10.07, 1.16, 15.09], [-6.04, -1.16, 15.09], [-10.07, 3.49, 15.09], [-8.05, -2.32, 15.09], [-8.05, 2.32, 17.82], [-6.04, -1.16, 17.82], [-8.05, -0.0, 19.27], [-10.07, 3.49, 19.27], [-10.07, 1.16, 20.71], [-8.05, -2.32, 20.71], [-10.07, 1.16, 23.44], [-8.05, -0.0, 23.44], [-8.05, 2.32, 23.44], [-8.05, -2.32, 23.44], [-10.07, 3.49, 23.44], [-6.04, -1.16, 23.44], [-10.16, 1.24, 26.21], [-8.0, -2.33, 26.17], [-8.09, 0.05, 27.47], [-6.04, -3.47, 27.72], [-7.98, 2.32, 29.08], [-6.16, -1.03, 29.05], [-7.93, -1.94, 31.04], [-6.45, -3.38, 31.51], [-9.65, -3.44, 31.57], [-0.24, 0.14, 6.62], [-4.26, 4.78, 6.93], [-14.3, -1.02, 6.55], [-1.99, 1.14, 9.49], [-4.04, 4.66, 9.44], [-0.05, 0.03, 10.95], [-14.04, -3.52, 10.87], [-12.08, -4.65, 12.35], [-14.09, -1.16, 12.35], [-12.08, -4.65, 15.09], [0.0, 0.0, 15.09], [-2.01, 1.16, 15.09], [-14.09, -1.16, 15.09], [-2.01, 3.49, 15.09], [-4.03, 4.65, 15.09], [-12.08, -4.65, 17.82], [-14.09, -1.16, 17.82], [0.0, 0.0, 19.27], [-2.01, 3.49, 19.27], [-2.01, 1.16, 20.71], [-4.03, 4.65, 20.71], [-2.01, 1.16, 23.44], [0.0, 0.0, 23.44], [-12.08, -4.65, 23.44], [-4.03, 4.65, 23.44], [-2.01, 3.49, 23.44], [-14.09, -1.16, 23.44], [-2.05, 1.24, 26.23], [-3.96, 4.64, 26.21], [-12.07, -6.93, 27.54], [-14.07, -3.47, 27.76], [-11.99, -4.65, 29.13], [-14.19, -1.07, 29.16], [-4.16, 4.82, 30.97], [-2.4, 3.71, 31.44], [-5.71, 3.37, 31.54], [-6.28, 3.63, 6.62], [-6.28, 1.29, 6.93], [-4.24, 2.47, 6.55], [-8.03, 4.63, 9.49], [-6.05, 1.17, 9.44], [-6.09, 3.52, 10.95], [-3.97, -0.04, 10.87], [-6.04, 5.81, 12.35], [-4.03, 2.32, 12.35], [-6.04, 5.81, 15.09], [-6.04, 3.49, 15.09], [-4.03, -2.32, 15.09], [-4.03, 2.32, 15.09], [-4.03, -0.0, 15.09], [-6.04, 1.16, 15.09], [-6.04, 5.81, 17.82], [-4.03, 2.32, 17.82], [-6.04, 3.49, 19.27], [-4.03, -0.0, 19.27], [-4.03, -2.32, 20.71], [-6.04, 1.16, 20.71], [-4.03, -2.32, 23.44], [-6.04, 3.49, 23.44], [-6.04, 5.81, 23.44], [-6.04, 1.16, 23.44], [-4.03, -0.0, 23.44], [-4.03, 2.32, 23.44], [-4.07, -2.28, 26.23], [-5.97, 1.18, 26.17], [-6.05, 3.52, 27.56], [-4.0, 0.02, 27.68], [-5.96, 5.8, 29.12], [-4.16, 2.34, 29.2], [-6.34, 1.31, 31.03], [-6.08, -0.69, 31.82], [-8.32, 0.27, 31.54], [-2.23, 3.74, 57.3], [-10.2, -3.31, 57.33], [-12.33, 0.34, 57.31], [-6.23, -3.23, 57.45], [-12.12, -6.62, 57.12], [-10.26, -0.9, 57.14], [-8.19, -4.36, 57.13], [-4.23, 2.58, 56.93], [-8.23, 2.62, 56.9], [-14.22, -0.94, 56.95], [-12.26, -4.3, 56.97], [-6.21, -0.92, 56.89], [-2.09, -0.84, 56.95], [-6.24, 1.41, 57.26], [-4.07, -1.97, 56.41], [-2.82, 1.07, 55.91], [-4.83, 4.56, 55.9], [-9.77, 1.11, 55.91], [-8.29, -1.48, 55.89], [-11.92, -1.88, 55.77], [-8.32, -4.43, 54.72], [-14.44, -0.7, 54.54], [-12.17, -4.63, 54.57], [-5.88, -0.72, 54.47], [-7.89, 2.79, 54.48], [-4.29, 2.55, 54.18], [-2.16, -0.87, 54.06], [-6.25, 1.4, 53.64], [-4.11, 4.93, 53.63], [-10.25, 1.5, 53.65], [-8.21, -2.08, 53.63], [-2.13, 1.52, 53.65], [-12.21, -2.03, 53.53], [-4.16, -2.04, 53.61], [-10.15, -5.49, 53.67], [-8.51, 0.13, 52.75], [-14.06, -3.09, 52.7], [-10.21, -2.93, 52.71], [-11.93, 0.15, 52.72], [-6.4, -3.3, 52.67], [-5.98, 1.54, 51.35], [-10.41, -5.65, 51.32], [-2.17, 1.17, 51.32], [-4.48, 5.06, 51.3], [-3.87, -1.89, 51.28], [-2.2, 3.75, 50.4], [-0.19, 0.26, 50.42], [-8.25, 0.29, 50.41], [-12.25, 0.31, 50.37], [-6.19, 3.69, 50.35], [-4.19, 0.3, 50.37], [-10.22, -3.27, 50.35], [-6.16, -3.15, 50.34], [-10.23, -0.91, 49.92], [-8.14, -4.33, 49.84], [-6.39, -0.92, 49.72], [-8.39, 2.5, 49.72], [-14.03, -1.05, 49.52], [-12.29, -4.1, 49.5], [-4.01, 2.69, 49.4], [-0.33, 0.2, 48.11], [-6.41, 3.94, 47.99], [-4.12, 0.01, 48.01], [-10.02, -3.17, 47.79], [-12.04, 0.39, 47.8], [-8.28, 0.24, 47.68], [-6.18, -3.18, 47.6], [-10.25, -0.94, 47.17], [-8.19, 2.57, 47.15], [-14.25, -0.8, 47.16], [-12.21, -4.39, 47.14], [-6.19, -0.81, 47.17], [-4.14, 2.62, 47.09], [-8.16, -4.37, 47.1], [-2.13, -0.87, 47.11], [-12.53, -2.19, 46.24], [-6.0, 1.56, 46.19], [-2.16, 1.72, 46.2], [-3.88, 4.8, 46.21], [-10.43, -5.63, 46.16], [-10.01, -0.79, 44.84], [-2.36, -1.0, 44.81], [-6.2, -1.16, 44.81], [-8.51, 2.74, 44.79], [-7.9, -4.21, 44.77], [-6.23, 1.42, 43.89], [-4.22, -2.06, 43.91], [-12.28, -2.04, 43.9], [-4.2, 4.96, 43.86], [-10.22, 1.36, 43.84], [-8.22, -2.02, 43.86], [-2.17, 1.38, 43.84], [-10.19, -5.47, 43.84], [-2.18, 3.74, 43.41], [-12.16, -6.66, 43.34], [-10.42, -3.25, 43.21], [-12.41, 0.17, 43.21], [-5.97, 3.59, 43.02], [-4.24, 0.55, 42.99], [-8.04, 0.37, 42.89], [-4.35, -2.13, 41.6], [-10.44, 1.61, 41.48], [-8.14, -2.31, 41.5], [-1.97, 1.48, 41.29], [-3.99, 5.04, 41.29], [-12.3, -2.08, 41.17], [-10.2, -5.5, 41.09], [-2.19, 3.71, 40.66], [-12.21, 0.25, 40.64], [-6.19, 3.85, 40.65], [-4.16, 0.26, 40.63], [-10.22, -3.14, 40.66], [-8.17, 0.29, 40.58], [-12.18, -6.7, 40.59], [-6.16, -3.19, 40.6], [-4.48, 2.45, 39.73], [-10.03, -0.77, 39.69], [-6.18, -0.61, 39.69], [-7.9, 2.47, 39.71], [-2.38, -0.98, 39.65], [-14.04, -3.11, 38.34], [-10.23, -3.49, 38.3], [-12.53, 0.41, 38.29], [-6.39, -3.32, 38.3], [-11.93, -6.54, 38.26], [-10.27, -0.93, 37.37], [-8.24, -4.37, 37.42], [-4.2, 2.64, 37.4], [-8.25, 2.63, 37.39], [-14.23, -0.95, 37.34], [-12.24, -4.34, 37.4], [-6.2, -0.94, 37.35], [-2.11, -0.83, 37.38], [-6.18, 1.43, 37.09], [-4.07, -1.95, 36.74], [-2.5, 1.28, 36.55], [-4.49, 4.78, 36.48], [-9.95, 1.23, 36.53], [-8.26, -1.81, 36.49], [-12.09, -2.02, 36.37], [-8.38, -4.74, 35.17], [-14.48, -0.71, 34.99], [-12.15, -4.95, 35.15], [-5.71, -0.6, 34.98], [-7.58, 2.94, 35.1], [-4.24, 2.54, 34.51], [-2.09, -0.9, 33.87], [-6.26, 1.42, 34.03], [-4.1, 4.88, 34.05], [-10.25, 1.52, 34.2], [-8.09, -2.07, 34.11], [-2.16, 1.41, 34.17], [-12.2, -2.08, 34.03], [-4.11, -2.03, 34.13], [-10.22, -5.54, 33.96], [-8.37, 0.22, 33.72], [-13.91, -3.42, 33.28], [-10.15, -3.11, 33.69], [-11.85, 0.08, 33.36], [-6.04, -3.24, 33.44]], "relaxed_positions_A": [[-10.31, -3.34, 6.62], [-10.3, -5.68, 6.93], [-8.26, -4.51, 6.55], [-12.05, -2.34, 9.49], [-10.08, -5.81, 9.44], [-10.12, -3.46, 10.95], [-12.02, -0.04, 10.87], [-10.07, -1.16, 12.35], [-12.08, 2.32, 12.35], [-10.07, -1.16, 15.09], [-10.07, -3.49, 15.09], [-12.08, -2.32, 15.09], [-12.08, 2.32, 15.09], [-12.08, 0.0, 15.09], [-10.07, -5.81, 15.09], [-10.07, -1.16, 17.82], [-12.08, 2.32, 17.82], [-10.07, -3.49, 19.27], [-12.08, 0.0, 19.27], [-12.08, -2.32, 20.71], [-10.07, -5.81, 20.71], [-12.08, -2.32, 23.44], [-10.07, -3.49, 23.44], [-10.07, -1.16, 23.44], [-10.07, -5.81, 23.44], [-12.08, 0.0, 23.44], [-12.08, 2.32, 23.44], [-12.14, -2.29, 26.22], [-14.02, 1.13, 26.16], [-10.06, -3.46, 27.52], [-12.04, -0.0, 27.75], [-9.92, -1.19, 29.05], [-8.14, -4.58, 29.09], [-10.16, -5.59, 31.0], [-12.43, 0.33, 31.49], [-15.76, -0.08, 31.48], [-8.3, 0.14, 6.62], [-8.29, -2.2, 6.93], [-6.25, -1.02, 6.55], [-10.04, 1.14, 9.49], [-8.06, -2.32, 9.44], [-8.11, 0.03, 10.95], [-10.01, 3.45, 10.87], [-8.05, 2.32, 12.35], [-6.04, -1.16, 12.35], [-8.05, 2.32, 15.09], [-8.05, 0.0, 15.09], [-10.07, 1.16, 15.09], [-6.04, -1.16, 15.09], [-10.07, 3.49, 15.09], [-8.05, -2.32, 15.09], [-8.05, 2.32, 17.82], [-6.04, -1.16, 17.82], [-8.05, 0.0, 19.27], [-10.07, 3.49, 19.27], [-10.07, 1.16, 20.71], [-8.05, -2.32, 20.71], [-10.07, 1.16, 23.44], [-8.05, 0.0, 23.44], [-8.05, 2.32, 23.44], [-8.05, -2.32, 23.44], [-10.07, 3.49, 23.44], [-6.04, -1.16, 23.44], [-10.14, 1.22, 26.19], [-7.99, -2.35, 26.14], [-8.08, 0.03, 27.46], [-6.03, -3.49, 27.71], [-7.97, 2.3, 29.05], [-6.14, -1.05, 29.02], [-7.94, -1.93, 31.06], [-6.49, -3.39, 31.5], [-9.62, -3.45, 31.53], [-0.24, 0.14, 6.62], [-4.26, 4.78, 6.93], [-14.3, -1.02, 6.55], [-1.99, 1.14, 9.49], [-4.04, 4.66, 9.44], [-0.05, 0.03, 10.95], [-14.04, -3.52, 10.87], [-12.08, -4.65, 12.35], [-14.09, -1.16, 12.35], [-12.08, -4.65, 15.09], [0.0, 0.0, 15.09], [-2.01, 1.16, 15.09], [-14.09, -1.16, 15.09], [-2.01, 3.49, 15.09], [-4.03, 4.65, 15.09], [-12.08, -4.65, 17.82], [-14.09, -1.16, 17.82], [0.0, 0.0, 19.27], [-2.01, 3.49, 19.27], [-2.01, 1.16, 20.71], [-4.03, 4.65, 20.71], [-2.01, 1.16, 23.44], [0.0, 0.0, 23.44], [-12.08, -4.65, 23.44], [-4.03, 4.65, 23.44], [-2.01, 3.49, 23.44], [-14.09, -1.16, 23.44], [-2.04, 1.23, 26.21], [-3.95, 4.62, 26.18], [-12.06, -6.95, 27.52], [-14.06, -3.48, 27.76], [-11.97, -4.67, 29.08], [-14.18, -1.09, 29.13], [-4.16, 4.82, 31.01], [-2.4, 3.73, 31.43], [-5.73, 3.37, 31.51], [-6.28, 3.63, 6.62], [-6.28, 1.29, 6.93], [-4.24, 2.47, 6.55], [-8.03, 4.63, 9.49], [-6.05, 1.17, 9.44], [-6.09, 3.52, 10.95], [-3.97, -0.04, 10.87], [-6.04, 5.81, 12.35], [-4.03, 2.32, 12.35], [-6.04, 5.81, 15.09], [-6.04, 3.49, 15.09], [-4.03, -2.32, 15.09], [-4.03, 2.32, 15.09], [-4.03, 0.0, 15.09], [-6.04, 1.16, 15.09], [-6.04, 5.81, 17.82], [-4.03, 2.32, 17.82], [-6.04, 3.49, 19.27], [-4.03, 0.0, 19.27], [-4.03, -2.32, 20.71], [-6.04, 1.16, 20.71], [-4.03, -2.32, 23.44], [-6.04, 3.49, 23.44], [-6.04, 5.81, 23.44], [-6.04, 1.16, 23.44], [-4.03, 0.0, 23.44], [-4.03, 2.32, 23.44], [-4.06, -2.29, 26.2], [-5.96, 1.17, 26.15], [-6.03, 3.51, 27.54], [-3.99, 0.01, 27.68], [-5.95, 5.79, 29.08], [-4.14, 2.32, 29.18], [-6.34, 1.3, 31.05], [-6.08, -0.7, 31.79], [-8.3, 0.28, 31.48], [-2.23, 3.72, 57.31], [-10.2, -3.33, 57.34], [-12.33, 0.32, 57.32], [-6.23, -3.24, 57.46], [-12.12, -6.63, 57.13], [-10.26, -0.92, 57.15], [-8.19, -4.38, 57.13], [-4.23, 2.57, 56.94], [-8.23, 2.6, 56.91], [-14.22, -0.95, 56.96], [-12.26, -4.32, 56.98], [-6.21, -0.93, 56.9], [-2.09, -0.86, 56.96], [-6.24, 1.39, 57.27], [-4.07, -1.99, 56.42], [-2.82, 1.05, 55.91], [-4.83, 4.54, 55.91], [-9.77, 1.09, 55.92], [-8.29, -1.5, 55.9], [-11.92, -1.9, 55.78], [-8.32, -4.44, 54.73], [-14.44, -0.72, 54.55], [-12.17, -4.65, 54.58], [-5.88, -0.74, 54.48], [-7.89, 2.77, 54.49], [-4.29, 2.53, 54.19], [-2.16, -0.88, 54.07], [-6.25, 1.38, 53.65], [-4.11, 4.91, 53.64], [-10.25, 1.49, 53.66], [-8.21, -2.1, 53.64], [-2.13, 1.5, 53.66], [-12.21, -2.04, 53.54], [-4.16, -2.06, 53.61], [-10.15, -5.5, 53.68], [-8.51, 0.11, 52.76], [-14.06, -3.11, 52.71], [-10.21, -2.95, 52.72], [-11.93, 0.13, 52.73], [-6.4, -3.32, 52.68], [-5.98, 1.52, 51.36], [-10.41, -5.66, 51.33], [-2.17, 1.15, 51.33], [-4.48, 5.04, 51.31], [-3.87, -1.9, 51.29], [-2.2, 3.73, 50.41], [-0.19, 0.24, 50.43], [-8.25, 0.27, 50.42], [-12.25, 0.3, 50.38], [-6.19, 3.67, 50.36], [-4.19, 0.29, 50.38], [-10.22, -3.29, 50.36], [-6.16, -3.17, 50.35], [-10.23, -0.93, 49.93], [-8.14, -4.35, 49.85], [-6.39, -0.94, 49.73], [-8.39, 2.48, 49.72], [-14.03, -1.07, 49.53], [-12.29, -4.12, 49.51], [-4.01, 2.68, 49.41], [-0.33, 0.18, 48.12], [-6.41, 3.92, 48.0], [-4.12, -0.0, 48.02], [-10.02, -3.18, 47.8], [-12.04, 0.37, 47.81], [-8.28, 0.23, 47.69], [-6.18, -3.19, 47.61], [-10.25, -0.96, 47.18], [-8.19, 2.55, 47.16], [-14.25, -0.82, 47.17], [-12.21, -4.4, 47.15], [-6.19, -0.83, 47.18], [-4.14, 2.6, 47.1], [-8.16, -4.39, 47.11], [-2.13, -0.88, 47.12], [-12.53, -2.21, 46.25], [-6.0, 1.54, 46.2], [-2.16, 1.7, 46.21], [-3.88, 4.78, 46.22], [-10.43, -5.64, 46.17], [-10.01, -0.8, 44.85], [-2.36, -1.01, 44.82], [-6.2, -1.18, 44.82], [-8.51, 2.72, 44.8], [-7.9, -4.23, 44.78], [-6.23, 1.41, 43.9], [-4.22, -2.08, 43.92], [-12.28, -2.06, 43.91], [-4.2, 4.95, 43.87], [-10.22, 1.35, 43.85], [-8.22, -2.04, 43.87], [-2.17, 1.36, 43.85], [-10.19, -5.49, 43.85], [-2.18, 3.72, 43.42], [-12.16, -6.67, 43.34], [-10.42, -3.27, 43.22], [-12.41, 0.16, 43.22], [-5.97, 3.58, 43.02], [-4.24, 0.53, 43.0], [-8.04, 0.35, 42.9], [-4.35, -2.15, 41.61], [-10.44, 1.6, 41.49], [-8.14, -2.33, 41.51], [-1.97, 1.46, 41.3], [-3.99, 5.02, 41.3], [-12.3, -2.1, 41.18], [-10.2, -5.52, 41.1], [-2.19, 3.69, 40.67], [-12.21, 0.23, 40.65], [-6.19, 3.83, 40.66], [-4.16, 0.24, 40.64], [-10.22, -3.16, 40.67], [-8.17, 0.28, 40.59], [-12.18, -6.72, 40.6], [-6.16, -3.21, 40.61], [-4.48, 2.44, 39.74], [-10.03, -0.79, 39.7], [-6.18, -0.63, 39.7], [-7.9, 2.46, 39.72], [-2.38, -1.0, 39.66], [-14.04, -3.13, 38.35], [-10.23, -3.5, 38.31], [-12.53, 0.39, 38.3], [-6.39, -3.34, 38.31], [-11.93, -6.56, 38.27], [-10.28, -0.94, 37.37], [-8.24, -4.39, 37.42], [-4.21, 2.61, 37.39], [-8.26, 2.6, 37.39], [-14.24, -0.96, 37.34], [-12.23, -4.36, 37.4], [-6.21, -0.95, 37.35], [-2.14, -0.86, 37.37], [-6.2, 1.41, 37.15], [-4.09, -1.98, 36.73], [-2.52, 1.25, 36.53], [-4.49, 4.77, 36.53], [-9.97, 1.22, 36.51], [-8.27, -1.8, 36.49], [-12.09, -2.03, 36.36], [-8.4, -4.69, 35.15], [-14.51, -0.71, 35.01], [-12.18, -4.96, 35.14], [-5.67, -0.59, 34.97], [-7.55, 2.95, 35.1], [-4.23, 2.55, 34.58], [-2.12, -0.9, 33.89], [-6.24, 1.43, 34.0], [-4.11, 4.88, 34.04], [-10.26, 1.49, 34.16], [-8.12, -2.06, 34.09], [-2.17, 1.41, 34.13], [-12.22, -2.09, 34.01], [-4.12, -2.05, 34.09], [-10.22, -5.54, 33.94], [-8.37, 0.24, 33.76], [-14.0, -3.36, 33.34], [-10.17, -3.1, 33.7], [-11.96, 0.11, 33.4], [-6.08, -3.25, 33.46]], "largest_force_eV_per_A": 0.021}, "notes_on_the_results": {"warnings": ["YSF's bare levels, and so the dipole, are those of its partly filled plane, and may be far from a real surface's. So may the line-up, where the crystals hardly bond.", "The joined cell has rearranged, moving an atom of Y in YSF by 2.6 Å, and another search could end elsewhere.", "Alone, the slab of YSF has rearranged, moving an atom of Y by 2.5 Å, much as in the joined cell. Its bare levels are that slab's, and the work is measured against it."]}, "run_times": ["structure search with the learned potential PET-MAD and D3 (304 atoms): 1,959 s on 16 vCPUs (AMD EPYC).", "r²SCAN+rVV10 potentials and edges of a bulk crystal in our DFT code, 2 runs (12 to 40 atoms): 7 to 21 s each on 16 vCPUs (AMD EPYC).", "HSE06 band edges of a bulk crystal in our DFT code (12 atoms): 9 s on 16 vCPUs (AMD EPYC).", "HSE06 band edges of a bulk crystal in our DFT code (40 atoms): 12 s on 60 vCPUs (AMD EPYC).", "r²SCAN+rVV10 relaxation of a slab in our DFT code, 5 runs (144 to 304 atoms): 138 to 1,881 s each on 16 vCPUs (AMD EPYC, Intel Xeon).", "r²SCAN+rVV10 single point of a slab in our DFT code, 2 runs (304 atoms): 389 to 580 s each on 60 vCPUs (AMD EPYC, Intel Xeon).", "r²SCAN+rVV10 single point of a slab in our DFT code, 3 runs (144 to 160 atoms): 132 to 239 s each on 16 vCPUs (AMD EPYC, Intel Xeon)."]}